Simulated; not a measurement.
{"material": "P6₃/mmc BN(0001) on Fm-3m CrN(100)", "family": "junctions of semiconductors and insulators", "design": {"substrate": "CrN", "film": "BN", "fit": 1}, "method": "One abrupt interface between two stoichiometric slabs in vacuum, at 0 K, with the film strained to the substrate. Indices are on the axes of each space group's standard setting. Each crystal was relaxed beforehand in r²SCAN+rVV10 in VASP. The learned potential PET-MAD ranked its faces and endings, and with D3 chose the arrangement, and but for magnetic metals and some other magnets set the film's thinning and inner displacements and each slab's far face, which DFT holds as they are. r²SCAN+rVV10 in our DFT code (PAW, 480 eV, dipole correction) relaxed up to 6 Å on each side of the interface, and the same atoms of each slab alone, for up to three pairs of endings. The values are those of the pair with the highest work of separation less the cost of its two cuts, which is the potential's less what the bare slabs gain in DFT. Band edges are those of the unstrained bulk crystals in HSE06, plus any spin–orbit shift from r²SCAN in VASP, lined up by the atoms' potentials in each slab's middle, and followed to the interface along any field there.", "check_against_measurements": {"summary": "The valence offsets were compared with published measurements on 103 pairs, whatever face was measured, and the conduction offsets on 40, many of them derived from measured gaps. They were 0.91 and 0.93 eV off (root mean square). Half of the valence offsets were within 0.38 eV, but 19 missed by over 1 eV, and the worst by 3.9 eV. Sorted afterwards, those with a face that is said to be made neutral by a partly filled plane, or with a warning of a field, did no better than predicting no change, and those with a gap of over 6 eV were about 1.2 eV off. The work and the dipole are unchecked. About a fifth of the library was added after this comparison: most of its magnets, ordered alloys and semimetals, every crystal of over 24 atoms, and those with Pr, Nd or a noble gas.", "properties": {"valence offset": {"bar": "missed, with a mean error in a change of 0.92 eV, against a bar of 0.35 and 1.76 for predicting no change", "least_change_taken_as_resolved": "0.95 eV"}, "conduction offset": {"bar": "missed, with a mean error in a change of 0.70 eV, against a bar of 0.35 and 1.42 for predicting no change", "least_change_taken_as_resolved": "0.95 eV"}}}, "known_limit": "Our DFT code often warns that a k-mesh, which is shifted off Γ, lacks the crystal's symmetry. For 107 bulk crystals with that warning, the HSE06 gaps were within 0.1 eV of VASP's. Its effect on the slabs is untested.", "warnings": ["Real CrN has another antiferromagnetic order than this one.", "HSE06 can miss a magnet's gap by over 1 eV. It makes those of iron(III)'s and chromium(III)'s oxides too wide, and those of manganese(II)'s compounds too narrow.", "Nothing tests how far the two crystals would react in time, or whether this interface could be grown. Other faces, endings or oxygen contents can give very different values."], "substrate": {"formula": "CrN", "space_group": "Fm-3m", "lattice_lengths_A": [4.15, 4.15, 4.15], "face": "(100)", "cells_in_the_ending": 1, "outer_planes_before_relaxing": "Cr₂N₂, Cr₂N₂ at 2.1 Å", "on_the_relaxed_bare_face": "each element's outermost atom lies at a depth of 0.0 Å for N and 0.1 Å for Cr", "space_group_note": "The group is that without the spins. The cell was relaxed in a magnetic order of lower symmetry.", "hse06_gap_eV": 1.62, "r2scan_rvv10_gap_without_spin_orbit_coupling_eV": 0.29, "spin_orbit_coupling_included": false, "bare_ionisation_energy_eV": 4.92, "bare_electron_affinity_eV": 3.3}, "film": {"formula": "BN", "space_group": "P6_3/mmc", "lattice_lengths_A": [2.502, 2.502, 6.471], "face": "(0001)", "cells_in_the_ending": 1, "outer_planes_before_relaxing": "BN, BN at 3.2 Å", "on_the_relaxed_bare_face": "each element's outermost atom lies at a depth of 0.0 Å for N and 0.0 Å for B", "note": "The lattice lengths are the unstrained crystal's, and the bare levels the strained film's.", "hse06_gap_eV": 5.52, "r2scan_rvv10_gap_without_spin_orbit_coupling_eV": 4.72, "spin_orbit_coupling_included": false, "bare_ionisation_energy_eV": 6.32, "bare_electron_affinity_eV": 0.81}, "fit": "10 cells of BN(0001) on 3 of CrN(100), with [5-4-10] along [01-3], in 51.6 Å² and 252 atoms; the film is strained by +0.1% and −4.9% in the plane and −1.3% along its normal", "values": {"valence_offset_eV": -2.26, "conduction_offset_eV": 1.64, "work_of_separation_J_per_m2": 0.62, "shortest_distance_across_A": 2.58, "interface_dipole_eV": -0.86, "alignment": "straddling (type I), with the lower conduction edge in CrN and the higher valence edge in CrN"}, "standard_errors": {}, "definitions": {"valence_offset_eV": "The film's valence edge less the substrate's.", "conduction_offset_eV": "The film's conduction edge less the substrate's.", "work_of_separation_J_per_m2": "The energy to part the interface into two relaxed slabs, with the film still strained.", "shortest_distance_across_A": "The shortest distance between an atom of the substrate and one of the film.", "interface_dipole_eV": "How far joining raises the film's levels against the substrate's, from where a common vacuum level puts them."}, "search": ["the learned potential PET-MAD, with D3's dispersion, relaxed 32 placings, and has a work of separation of 0.49 J/m² for this one", "CrN ends, before relaxing and in one cell of its face, in Cr₂N₂, Cr₂N₂ at 2.1 Å", "BN ends, before relaxing and in one cell of its face, in BN, BN at 3.2 Å", "the potential has no spin, and was given Al in place of Cr", "in the search, magnetic CrN kept its bulk's structure throughout"], "other_endings": [], "bonding": "shortest distance across 2.58 Å (N–Cr, the film's atom first); contacts within 1.17 times their covalent radii and 0.7 Å of both atoms' shortest: none", "magnetism": ["bulk CrN is antiferromagnetic, with 2.8 µB on Cr, which came lowest from 3 collinear starts in VASP's r²SCAN before it was relaxed, by 23 meV for each magnetic atom; longer and non-collinear orders weren't tried, and the real crystal's may differ", "in our DFT code's spheres, which differ from VASP's, its magnetic atoms nearest the interface have 2.3 µB on Cr, against 2.3 µB on Cr at the bare face; inside the slab they have 2.4 µB on Cr", "CrN's cells are counted as magnetic ones, and its slab's moments needn't cancel", "with spins started as in the bulk, the joined cell has 0.0 µB, and its parts 0.0"], "moments_of_the_structures_atoms_bohr_magnetons": [2.42, -0.0, -2.42, 0.0, 2.35, 0.04, -2.35, -0.04, 2.37, -0.0, -2.37, 0.0, 2.36, -0.0, -2.36, 0.0, 2.37, 0.0, -2.37, -0.0, 2.37, 0.0, -2.37, -0.0, 2.37, 0.0, -2.37, -0.0, 2.35, 0.0, -2.35, -0.0, 2.35, -0.0, -2.36, 0.0, 2.31, -0.02, -2.31, 0.03, 2.32, 0.01, -2.32, 0.0, 2.42, -0.0, -2.42, 0.0, 2.35, 0.04, -2.35, -0.04, 2.37, -0.0, -2.37, 0.0, 2.36, -0.0, -2.36, 0.0, 2.37, 0.0, -2.37, -0.0, 2.37, 0.0, -2.37, -0.0, 2.37, 0.0, -2.37, -0.0, 2.35, 0.0, -2.35, -0.0, 2.36, -0.0, -2.35, 0.0, 2.31, -0.03, -2.31, 0.02, 2.28, 0.0, -2.32, -0.01, 2.42, -0.0, -2.42, 0.0, 2.35, 0.04, -2.35, -0.04, 2.37, -0.0, -2.37, 0.0, 2.36, -0.0, -2.36, 0.0, 2.37, 0.0, -2.37, -0.0, 2.37, 0.0, -2.37, -0.0, 2.37, 0.0, -2.37, -0.0, 2.35, 0.0, -2.35, -0.0, 2.36, 0.0, -2.36, 0.0, 2.31, -0.02, -2.32, 0.02, 2.32, -0.0, -2.28, -0.0, -0.0, 0.0, 0.0, -0.0, -0.0, -0.0, -0.0, -0.0, 0.0, -0.0, 0.0, -0.0, 0.0, 0.0, 0.0, -0.0, 0.0, -0.0, 0.0, 0.0, -0.0, 0.0, 0.0, 0.0, 0.0, -0.0, 0.0, -0.0, 0.0, -0.0, -0.0, -0.0, 0.0, 0.0, -0.0, -0.0, 0.0, -0.0, -0.0, 0.0, 0.0, -0.0, 0.0, 0.0, -0.0, 0.0, -0.0, 0.0, -0.0, -0.0, 0.0, -0.0, 0.0, 0.0, -0.0, 0.0, -0.0, 0.0, 0.0, -0.0, -0.0, 0.0, 0.0, 0.0, 0.0, -0.0, 0.0, -0.0, -0.0, -0.0, 0.0, 0.0, -0.0, -0.0, -0.0, -0.0, -0.0, 0.0, -0.0, -0.0, 0.0, -0.0, 0.0, -0.0, 0.0, 0.0, -0.0, 0.0, -0.0, 0.0, 0.0, 0.0, -0.0, -0.0, 0.0, 0.0, 0.0, -0.0, -0.0, -0.0, -0.0, -0.0, 0.0, -0.0, 0.0, -0.0, -0.0, 0.0, 0.0, -0.0, -0.0, -0.0, -0.0, 0.0, -0.0, -0.0, 0.0, 0.0, -0.0, -0.0], "structure": {"cell_A": [[2.985, 5.765, 0.0], [-5.971, 5.765, 0.0], [0.0, 0.0, 53.76]], "symbols": "Cr N Cr N Cr N Cr N Cr N Cr N Cr N Cr N Cr N Cr N Cr N Cr N Cr N Cr N Cr N Cr N Cr N Cr N Cr N Cr N Cr N Cr N Cr N Cr N Cr N Cr N Cr N Cr N Cr N Cr N Cr N Cr N Cr N Cr N Cr N Cr N Cr N Cr N Cr N Cr N Cr N Cr N Cr N Cr N Cr N Cr N Cr N Cr N Cr N Cr N Cr N Cr N Cr N Cr N Cr N Cr N Cr N Cr N Cr N Cr N Cr N Cr N Cr N Cr N Cr N Cr N B N B N B N B N B N B N B N B N B N B N B N B N B N B N B N B N B N B N B N B N B N B N B N B N B N B N B N B N B N B N B N B N B N B N B N B N B N B N B N B N B N B N B N B N B N B N B N B N B N B N B N B N B N B N B N B N B N B N B N B N", "substrate_atoms": 132, "positions_from_the_learned_potential_A": [[-0.0, 7.6, 6.78], [-1.49, 9.05, 6.78], [-2.99, 4.72, 6.78], [-1.49, 6.16, 6.78], [-1.49, 9.15, 8.85], [-2.99, 4.83, 8.85], [-1.49, 6.27, 8.85], [-0.0, 7.71, 8.85], [-2.99, 4.93, 10.92], [-1.49, 6.37, 10.92], [-0.0, 7.81, 10.92], [-1.49, 9.25, 10.92], [-1.49, 6.48, 12.99], [-0.0, 7.92, 12.99], [-1.49, 9.36, 12.99], [-2.99, 5.03, 12.99], [-0.0, 8.02, 15.07], [-1.49, 9.46, 15.07], [-2.99, 5.14, 15.07], [-1.49, 6.58, 15.07], [-1.49, 9.57, 17.14], [-2.99, 5.24, 17.14], [-1.49, 6.68, 17.14], [-0.0, 8.13, 17.14], [-2.99, 5.35, 19.21], [-1.49, 6.79, 19.21], [-0.0, 8.23, 19.21], [-1.49, 9.67, 19.21], [-1.49, 6.89, 21.28], [0.0, 8.34, 21.28], [-1.49, 9.78, 21.28], [-2.99, 5.45, 21.28], [0.0, 8.44, 23.35], [-1.49, 9.88, 23.35], [-2.99, 5.56, 23.35], [-1.49, 7.0, 23.35], [-1.49, 9.99, 25.43], [-2.99, 5.66, 25.43], [-1.49, 7.1, 25.43], [0.0, 8.54, 25.43], [-2.99, 5.77, 27.5], [-1.49, 7.21, 27.5], [-2.99, 8.65, 27.5], [-4.48, 4.32, 27.5], [-2.99, 7.6, 6.78], [1.49, 3.28, 6.78], [-2.99, 10.49, 6.78], [-4.48, 6.16, 6.78], [1.49, 3.38, 8.85], [-2.99, 10.59, 8.85], [-4.48, 6.27, 8.85], [-2.99, 7.71, 8.85], [-2.99, 10.7, 10.92], [-4.48, 6.37, 10.92], [-2.99, 7.81, 10.92], [1.49, 3.49, 10.92], [-4.48, 6.48, 12.99], [-2.99, 7.92, 12.99], [1.49, 3.59, 12.99], [-2.99, 10.8, 12.99], [-2.99, 8.02, 15.07], [1.49, 3.7, 15.07], [-2.99, 10.9, 15.07], [-4.48, 6.58, 15.07], [1.49, 3.8, 17.14], [-2.99, 11.01, 17.14], [-4.48, 6.68, 17.14], [-2.99, 8.13, 17.14], [-2.99, 11.11, 19.21], [-4.48, 6.79, 19.21], [-2.99, 8.23, 19.21], [1.49, 3.91, 19.21], [-4.48, 6.89, 21.28], [-2.99, 8.34, 21.28], [1.49, 4.01, 21.28], [-2.99, 11.22, 21.28], [-2.99, 8.44, 23.35], [1.49, 4.12, 23.35], [-2.99, 11.32, 23.35], [-4.48, 7.0, 23.35], [1.49, 4.22, 25.43], [-2.99, 11.43, 25.43], [-4.48, 7.1, 25.43], [-2.99, 8.54, 25.43], [0.0, 0.0, 27.5], [-4.48, 7.21, 27.5], [0.0, 2.88, 27.5], [1.49, 4.32, 27.5], [-0.0, 1.84, 6.78], [-1.49, 3.28, 6.78], [-0.0, 4.72, 6.78], [1.49, 6.16, 6.78], [-1.49, 3.38, 8.85], [-0.0, 4.83, 8.85], [1.49, 6.27, 8.85], [-0.0, 1.94, 8.85], [-0.0, 4.93, 10.92], [1.49, 6.37, 10.92], [-0.0, 2.05, 10.92], [-1.49, 3.49, 10.92], [1.49, 6.48, 12.99], [-0.0, 2.15, 12.99], [-1.49, 3.59, 12.99], [-0.0, 5.03, 12.99], [-0.0, 2.26, 15.07], [-1.49, 3.7, 15.07], [-0.0, 5.14, 15.07], [1.49, 6.58, 15.07], [-1.49, 3.8, 17.14], [-0.0, 5.24, 17.14], [1.49, 6.68, 17.14], [-0.0, 2.36, 17.14], [-0.0, 5.35, 19.21], [1.49, 6.79, 19.21], [-0.0, 2.47, 19.21], [-1.49, 3.91, 19.21], [1.49, 6.89, 21.28], [-0.0, 2.57, 21.28], [-1.49, 4.01, 21.28], [-0.0, 5.45, 21.28], [-0.0, 2.67, 23.35], [-1.49, 4.12, 23.35], [0.0, 5.56, 23.35], [1.49, 7.0, 23.35], [-1.49, 4.22, 25.43], [0.0, 5.66, 25.43], [1.49, 7.1, 25.43], [-0.0, 2.78, 25.43], [0.0, 5.77, 27.5], [-1.49, 1.44, 27.5], [-2.99, 2.88, 27.5], [-1.49, 4.32, 27.5], [-1.73, 10.16, 46.98], [-3.34, 4.78, 46.98], [-3.27, 4.77, 43.7], [-1.66, 10.14, 43.7], [-1.68, 10.15, 40.42], [-3.29, 4.77, 40.42], [-3.29, 4.77, 37.22], [-1.68, 10.15, 37.22], [-1.68, 10.13, 33.98], [-3.3, 4.75, 33.97], [-3.29, 4.73, 30.62], [-1.67, 10.11, 30.77], [-1.13, 7.85, 46.98], [0.25, 8.24, 46.98], [0.32, 8.22, 43.7], [-1.06, 7.84, 43.7], [-1.08, 7.85, 40.42], [0.29, 8.23, 40.42], [0.29, 8.23, 37.22], [-1.08, 7.85, 37.22], [-1.09, 7.83, 33.97], [0.29, 8.21, 33.97], [0.3, 8.19, 30.74], [-1.08, 7.8, 30.7], [-2.92, 6.12, 46.98], [-1.54, 6.51, 46.98], [-1.47, 6.5, 43.7], [-2.85, 6.11, 43.7], [-2.87, 6.12, 40.42], [-1.5, 6.5, 40.42], [-1.5, 6.5, 37.22], [-2.87, 6.12, 37.22], [-2.88, 6.1, 33.95], [-1.5, 6.48, 33.95], [-1.5, 6.47, 30.49], [-2.88, 6.07, 30.4], [1.26, 7.27, 46.98], [-0.35, 1.89, 46.98], [-0.28, 1.88, 43.7], [1.33, 7.26, 43.7], [1.31, 7.27, 40.42], [-0.31, 1.89, 40.42], [-0.3, 1.89, 37.22], [1.31, 7.27, 37.22], [1.3, 7.25, 33.98], [-0.31, 1.87, 33.97], [-0.31, 1.85, 30.62], [1.31, 7.23, 30.77], [-0.53, 5.54, 46.98], [0.84, 5.93, 46.98], [0.91, 5.92, 43.7], [-0.46, 5.53, 43.7], [-0.49, 5.54, 40.42], [0.89, 5.93, 40.42], [0.89, 5.93, 37.22], [-0.48, 5.54, 37.22], [-0.49, 5.52, 33.96], [0.88, 5.91, 33.98], [0.9, 5.89, 30.65], [-0.48, 5.51, 30.45], [-2.32, 3.81, 46.98], [-0.95, 4.2, 46.98], [-0.88, 4.19, 43.7], [-2.25, 3.8, 43.7], [-2.28, 3.81, 40.42], [-0.9, 4.2, 40.42], [-0.9, 4.2, 37.22], [-2.28, 3.81, 37.22], [-2.28, 3.79, 33.96], [-0.91, 4.18, 33.95], [-0.91, 4.16, 30.47], [-2.27, 3.77, 30.65], [1.86, 4.97, 46.98], [-2.74, 11.12, 46.98], [-2.67, 11.11, 43.7], [1.93, 4.96, 43.7], [1.9, 4.96, 40.42], [-2.69, 11.12, 40.42], [-2.69, 11.12, 37.22], [1.9, 4.96, 37.22], [1.9, 4.94, 33.97], [-2.7, 11.1, 33.98], [-2.69, 11.07, 30.74], [1.9, 4.92, 30.7], [0.07, 3.24, 46.98], [1.44, 3.62, 46.98], [1.51, 3.61, 43.7], [0.14, 3.23, 43.7], [0.11, 3.24, 40.42], [1.49, 3.62, 40.42], [1.49, 3.62, 37.22], [0.11, 3.23, 37.22], [0.11, 3.21, 33.96], [1.48, 3.6, 33.96], [1.49, 3.59, 30.49], [0.11, 3.19, 30.4], [-3.52, 8.43, 46.98], [-2.14, 8.81, 46.98], [-2.07, 8.8, 43.7], [-3.45, 8.42, 43.7], [-3.47, 8.42, 40.42], [-2.1, 8.81, 40.42], [-2.09, 8.81, 37.22], [-3.47, 8.42, 37.22], [-3.48, 8.4, 33.96], [-2.1, 8.79, 33.98], [-2.09, 8.77, 30.66], [-3.46, 8.39, 30.45], [-5.31, 6.7, 46.98], [-3.93, 7.08, 46.98], [-3.86, 7.07, 43.7], [-5.24, 6.69, 43.7], [-5.26, 6.69, 40.42], [-3.89, 7.08, 40.42], [-3.89, 7.08, 37.22], [-5.26, 6.69, 37.22], [-5.27, 6.67, 33.97], [-3.89, 7.06, 33.95], [-3.89, 7.04, 30.47], [-5.26, 6.66, 30.65]], "relaxed_positions_A": [[0.0, 7.6, 6.78], [-1.49, 9.05, 6.78], [-2.99, 4.72, 6.78], [-1.49, 6.16, 6.78], [-1.49, 9.15, 8.85], [-2.99, 4.83, 8.85], [-1.49, 6.27, 8.85], [0.0, 7.71, 8.85], [-2.99, 4.93, 10.92], [-1.49, 6.37, 10.92], [0.0, 7.81, 10.92], [-1.49, 9.25, 10.92], [-1.49, 6.48, 12.99], [0.0, 7.92, 12.99], [-1.49, 9.36, 12.99], [-2.99, 5.03, 12.99], [0.0, 8.02, 15.07], [-1.49, 9.46, 15.07], [-2.99, 5.14, 15.07], [-1.49, 6.58, 15.07], [-1.49, 9.57, 17.14], [-2.99, 5.24, 17.14], [-1.49, 6.68, 17.14], [0.0, 8.13, 17.14], [-2.99, 5.35, 19.21], [-1.49, 6.79, 19.21], [0.0, 8.23, 19.21], [-1.49, 9.67, 19.21], [-1.49, 6.89, 21.28], [0.0, 8.34, 21.28], [-1.49, 9.78, 21.28], [-2.99, 5.45, 21.28], [-0.0, 8.44, 23.34], [-1.49, 9.88, 23.34], [-2.99, 5.56, 23.35], [-1.49, 7.0, 23.33], [-1.49, 10.0, 25.42], [-2.99, 5.66, 25.44], [-1.5, 7.11, 25.42], [-0.0, 8.53, 25.43], [-2.98, 5.79, 27.45], [-1.49, 7.22, 27.45], [-3.0, 8.66, 27.44], [-4.48, 4.33, 27.46], [-2.99, 7.6, 6.78], [1.49, 3.28, 6.78], [-2.99, 10.49, 6.78], [-4.48, 6.16, 6.78], [1.49, 3.38, 8.85], [-2.99, 10.59, 8.85], [-4.48, 6.27, 8.85], [-2.99, 7.71, 8.85], [-2.99, 10.7, 10.92], [-4.48, 6.37, 10.92], [-2.99, 7.81, 10.92], [1.49, 3.49, 10.92], [-4.48, 6.48, 12.99], [-2.99, 7.92, 12.99], [1.49, 3.59, 12.99], [-2.99, 10.8, 12.99], [-2.99, 8.02, 15.07], [1.49, 3.7, 15.07], [-2.99, 10.9, 15.07], [-4.48, 6.58, 15.07], [1.49, 3.8, 17.14], [-2.99, 11.01, 17.14], [-4.48, 6.68, 17.14], [-2.99, 8.13, 17.14], [-2.99, 11.11, 19.21], [-4.48, 6.79, 19.21], [-2.99, 8.23, 19.21], [1.49, 3.91, 19.21], [-4.48, 6.89, 21.28], [-2.99, 8.34, 21.28], [1.49, 4.01, 21.28], [-2.99, 11.22, 21.28], [-2.99, 8.44, 23.34], [1.49, 4.12, 23.33], [-2.99, 11.32, 23.34], [-4.48, 7.0, 23.33], [1.49, 4.23, 25.42], [-2.99, 11.42, 25.43], [-4.48, 7.12, 25.42], [-2.99, 8.54, 25.44], [-0.0, 0.03, 27.39], [-4.48, 7.22, 27.45], [0.0, 2.91, 27.45], [1.49, 4.34, 27.45], [0.0, 1.84, 6.78], [-1.49, 3.28, 6.78], [0.0, 4.72, 6.78], [1.49, 6.16, 6.78], [-1.49, 3.38, 8.85], [0.0, 4.83, 8.85], [1.49, 6.27, 8.85], [0.0, 1.94, 8.85], [0.0, 4.93, 10.92], [1.49, 6.37, 10.92], [0.0, 2.05, 10.92], [-1.49, 3.49, 10.92], [1.49, 6.48, 12.99], [0.0, 2.15, 12.99], [-1.49, 3.59, 12.99], [0.0, 5.03, 12.99], [0.0, 2.26, 15.07], [-1.49, 3.7, 15.07], [0.0, 5.14, 15.07], [1.49, 6.58, 15.07], [-1.49, 3.8, 17.14], [0.0, 5.24, 17.14], [1.49, 6.68, 17.14], [0.0, 2.36, 17.14], [0.0, 5.35, 19.21], [1.49, 6.79, 19.21], [0.0, 2.47, 19.21], [-1.49, 3.91, 19.21], [1.49, 6.89, 21.28], [0.0, 2.57, 21.28], [-1.49, 4.01, 21.28], [0.0, 5.45, 21.28], [-0.0, 2.67, 23.35], [-1.49, 4.12, 23.33], [-0.0, 5.56, 23.34], [1.49, 7.0, 23.34], [-1.49, 4.23, 25.42], [-0.0, 5.66, 25.44], [1.49, 7.11, 25.42], [-0.0, 2.77, 25.44], [-0.01, 5.78, 27.44], [-1.5, 1.45, 27.46], [-2.99, 2.91, 27.39], [-1.5, 4.33, 27.45], [-1.66, 10.11, 46.63], [-3.27, 4.73, 46.63], [-3.2, 4.72, 43.35], [-1.59, 10.1, 43.35], [-1.62, 10.11, 40.07], [-3.23, 4.73, 40.07], [-3.23, 4.73, 36.87], [-1.62, 10.11, 36.87], [-1.7, 10.12, 33.6], [-3.3, 4.74, 33.61], [-3.23, 4.74, 30.3], [-1.61, 10.13, 30.52], [-1.07, 7.81, 46.63], [0.31, 8.19, 46.63], [0.38, 8.18, 43.35], [-1.0, 7.8, 43.35], [-1.02, 7.8, 40.07], [0.35, 8.19, 40.07], [0.36, 8.19, 36.87], [-1.02, 7.8, 36.87], [-1.1, 7.82, 33.6], [0.28, 8.2, 33.6], [0.36, 8.21, 30.46], [-1.02, 7.81, 30.41], [-2.86, 6.08, 46.63], [-1.48, 6.46, 46.63], [-1.41, 6.45, 43.35], [-2.79, 6.07, 43.35], [-2.81, 6.07, 40.07], [-1.44, 6.46, 40.07], [-1.44, 6.46, 36.87], [-2.81, 6.07, 36.87], [-2.89, 6.09, 33.6], [-1.51, 6.47, 33.59], [-1.43, 6.49, 30.1], [-2.82, 6.08, 30.01], [1.32, 7.23, 46.63], [-0.29, 1.85, 46.63], [-0.22, 1.84, 43.35], [1.39, 7.22, 43.35], [1.37, 7.23, 40.07], [-0.24, 1.85, 40.07], [-0.24, 1.85, 36.87], [1.37, 7.23, 36.87], [1.29, 7.24, 33.61], [-0.32, 1.86, 33.61], [-0.24, 1.86, 30.3], [1.38, 7.24, 30.52], [-0.47, 5.5, 46.63], [0.91, 5.89, 46.63], [0.97, 5.88, 43.35], [-0.4, 5.49, 43.35], [-0.42, 5.5, 40.07], [0.95, 5.88, 40.07], [0.95, 5.88, 36.87], [-0.42, 5.5, 36.87], [-0.5, 5.51, 33.59], [0.87, 5.9, 33.6], [0.96, 5.91, 30.34], [-0.4, 5.53, 30.04], [-2.26, 3.77, 46.63], [-0.89, 4.16, 46.63], [-0.82, 4.15, 43.35], [-2.19, 3.76, 43.35], [-2.22, 3.77, 40.07], [-0.84, 4.15, 40.07], [-0.84, 4.15, 36.87], [-2.21, 3.77, 36.87], [-2.29, 3.78, 33.6], [-0.92, 4.17, 33.59], [-0.84, 4.17, 30.08], [-2.2, 3.79, 30.35], [1.92, 4.92, 46.63], [-2.68, 11.08, 46.63], [-2.61, 11.06, 43.35], [1.99, 4.91, 43.35], [1.96, 4.92, 40.07], [-2.63, 11.07, 40.07], [-2.63, 11.07, 36.87], [1.97, 4.92, 36.87], [1.89, 4.94, 33.6], [-2.71, 11.09, 33.61], [-2.62, 11.09, 30.46], [1.97, 4.93, 30.41], [0.13, 3.19, 46.63], [1.5, 3.58, 46.63], [1.57, 3.57, 43.35], [0.2, 3.18, 43.35], [0.17, 3.19, 40.07], [1.55, 3.58, 40.07], [1.55, 3.58, 36.87], [0.17, 3.19, 36.87], [0.1, 3.2, 33.6], [1.47, 3.59, 33.59], [1.56, 3.61, 30.1], [0.17, 3.19, 30.01], [-3.46, 8.38, 46.63], [-2.08, 8.77, 46.63], [-2.01, 8.76, 43.35], [-3.39, 8.37, 43.35], [-3.41, 8.38, 40.07], [-2.03, 8.77, 40.07], [-2.03, 8.77, 36.87], [-3.41, 8.38, 36.87], [-3.49, 8.39, 33.6], [-2.11, 8.78, 33.6], [-2.02, 8.79, 30.34], [-3.38, 8.41, 30.04], [-5.25, 6.65, 46.63], [-3.87, 7.04, 46.63], [-3.8, 7.03, 43.35], [-5.18, 6.64, 43.35], [-5.2, 6.65, 40.07], [-3.83, 7.04, 40.07], [-3.82, 7.04, 36.87], [-5.2, 6.65, 36.87], [-5.28, 6.66, 33.6], [-3.9, 7.05, 33.59], [-3.83, 7.05, 30.08], [-5.19, 6.67, 30.35]], "largest_force_eV_per_A": 0.071}, "run_times": ["structure search with the learned potential PET-MAD and D3 (252 atoms): 1,030 s on 16 vCPUs (AMD EPYC).", "r²SCAN+rVV10 potentials and edges of a bulk crystal in our DFT code, 2 runs (4 atoms): 3 to 5 s each on 16 vCPUs (AMD EPYC).", "HSE06 band edges of a bulk crystal in our DFT code, 2 runs (4 atoms): 4 to 26 s each on 16 vCPUs (AMD EPYC, Intel Xeon).", "r²SCAN+rVV10 relaxation of a slab in our DFT code, 5 runs (120 to 252 atoms): 81 to 3,804 s each on 16 vCPUs (AMD EPYC, Intel Xeon).", "r²SCAN+rVV10 single point of a slab in our DFT code (252 atoms): 433 s on 60 vCPUs (AMD EPYC).", "r²SCAN+rVV10 single point of a slab in our DFT code, 2 runs (120 to 132 atoms): 43 to 279 s each on 16 vCPUs (AMD EPYC)."]}